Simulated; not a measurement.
{"series": "Wet etching by H₂O₂ with HCl, as an oxidant, with 3 further water molecules: MH₂(OH)–M′H₃", "what_changes": "the elements M and M′", "about": "These values are gathered from the members' own records, and the series may have further members that aren't given here. A pair of members is compared in the methods that have both. The methods disagree on it if two put it in opposite orders, each by more than any stated margin, and it's otherwise too close to tell if one is within that margin. Signs are counted likewise. A percentage is null where the mean size is within the margin. Agreement between methods doesn't show that they're right.", "quantities": [{"quantity": "the free-energy barrier at 25 °C, in kJ/mol, as the largest rise from the separate reactants, their complex or an intermediate", "methods_and_checks": ["Each cluster is a free molecule, whose name gives the bond that breaks after a dash, or as atoms 1 and 2 of its SMILES, and one step's rate isn't a film's etch rate. The functionals' values are def2-TZVPD single points by PySCF 2.15.1, in SMD water unless another continuum is named, on B3LYP-D4's structures, which a learned potential proposed, and with B3LYP-D4's vibrations. Any CCSD(T) is Psi4 1.11's DLPNO, with MP2's correction to the basis limit and ωB97M-V's solvation. The separate reactants are the cluster alone, and the etchant with its waters, each at 1 mol/L but for water, which is pure. Every method's barrier is along the path whose top is the lowest found by ωB97M-V, though it may start from a minimum beside that path, and every method's highest free energy is on that same path, which needn't be the lowest by the other methods. These calculations missed their check against measurements. ωB97M-V's barriers are 13 kJ/mol (17%) off on average for molecules in water, and order 49 of 53 clearly different pairs rightly, but its differences are about as far off as the measured ones are large. Against films' etch rates it's 27 kJ/mol (30%) off for Si, Ge and their compounds, and 44 (54%) too low for metals' oxides. It orders only 24 of 35 clear pairs of films rightly, and wrongly makes nitride faster than silica in dilute HF, and Ge slower than Si in H₂O₂.", "In our oxidations by peroxides, ωB97M-V is on average 14 kJ/mol (about 12% of the barrier) above CCSD(T) at 100 highest saddles whose O–O is over 1.7 Å, by up to 49, but on average level with it at 292 shorter ones. So a barrier with a long O–O is probably too high, and its choice between two mechanisms with unlike O–O lengths is unreliable.", "The products' complex is the lowest oxidised form that was found, which may lie further steps beyond the last saddle.", "The etchant's parts start together, and the cost of bringing them together from a dilute bath is left out."], "members": [{"member": "SiH₂(OH)–SiH₃", "note": "Oxidation in several steps. Its zero leaves out the coming together of Cl⁻, H₃O⁺ and H₂O₂ from a dilute bath, whose free energy is +42 kJ/mol by ωB97M-V at 1 mol/L, from three waters round each.", "ωB97M-V": 93.2, "PBE0-D3(BJ)": 81.9, "r²SCAN-D4": 49.8, "LC-ωPBE-D3(BJ)": 112.5, "CCSD(T)": 89.7, "ωB97M-V in C-PCM": 91.2}, {"member": "SiH₂(OH)–GeH₃", "note": "Oxidation in several steps. Its zero leaves out the coming together of Cl⁻, H₃O⁺ and H₂O₂ from a dilute bath, whose free energy is +42 kJ/mol by ωB97M-V at 1 mol/L, from three waters round each.", "ωB97M-V": 85.7, "PBE0-D3(BJ)": 70.3, "r²SCAN-D4": 47.2, "LC-ωPBE-D3(BJ)": 104.4, "ωB97M-V in C-PCM": 85.5}, {"member": "GeH₂(OH)–SiH₃", "note": "Oxidation in several steps. Its zero leaves out the coming together of Cl⁻, H₃O⁺ and H₂O₂ from a dilute bath, whose free energy is +42 kJ/mol by ωB97M-V at 1 mol/L, from three waters round each.", "ωB97M-V": 87.2, "PBE0-D3(BJ)": 87.5, "r²SCAN-D4": 74.3, "LC-ωPBE-D3(BJ)": 123.2, "ωB97M-V in C-PCM": 81.4}, {"member": "GeH₂(OH)–GeH₃", "note": "Oxidation in several steps. Its zero leaves out the coming together of Cl⁻, H₃O⁺ and H₂O₂ from a dilute bath, whose free energy is +42 kJ/mol by ωB97M-V at 1 mol/L, from three waters round each.", "ωB97M-V": 113.3, "PBE0-D3(BJ)": 100.7, "r²SCAN-D4": 68.1, "LC-ωPBE-D3(BJ)": 139.0, "ωB97M-V in C-PCM": 111.0}], "agreement": {"margin": 4.0, "all methods": {"on_each_member's_sign": {"agree": 4, "disagree": 0}, "on_each_pair's_order": {"agree": 2, "disagree": 3, "too_close_to_tell": 1}}, "PBE0-D3(BJ) against ωB97M-V": {"on_each_member's_sign": {"agree": 4, "disagree": 0}, "on_each_pair's_order": {"agree": 4, "disagree": 1, "too_close_to_tell": 1}, "mean_difference": -9.75, "mean_absolute_difference_as_percent_of_the_mean_size": 10.4, "mean_absolute_difference_in_changes_between_members_as_percent_of_their_mean_size": 54.5}, "r²SCAN-D4 against ωB97M-V": {"on_each_member's_sign": {"agree": 4, "disagree": 0}, "on_each_pair's_order": {"agree": 2, "disagree": 2, "too_close_to_tell": 2}, "mean_difference": -35.0, "mean_absolute_difference_as_percent_of_the_mean_size": 36.9, "mean_absolute_difference_in_changes_between_members_as_percent_of_their_mean_size": 114.6}, "LC-ωPBE-D3(BJ) against ωB97M-V": {"on_each_member's_sign": {"agree": 4, "disagree": 0}, "on_each_pair's_order": {"agree": 4, "disagree": 1, "too_close_to_tell": 1}, "mean_difference": 24.9, "mean_absolute_difference_as_percent_of_the_mean_size": 26.3, "mean_absolute_difference_in_changes_between_members_as_percent_of_their_mean_size": 65.7}, "ωB97M-V in C-PCM against ωB97M-V": {"on_each_member's_sign": {"agree": 4, "disagree": 0}, "on_each_pair's_order": {"agree": 5, "disagree": 0, "too_close_to_tell": 1}, "mean_difference": -2.57, "mean_absolute_difference_as_percent_of_the_mean_size": 2.7, "mean_absolute_difference_in_changes_between_members_as_percent_of_their_mean_size": 19.3}}}, {"quantity": "the path's highest free energy above the separate reactants at 25 °C, in kJ/mol", "methods_and_checks": ["Each cluster is a free molecule, whose name gives the bond that breaks after a dash, or as atoms 1 and 2 of its SMILES, and one step's rate isn't a film's etch rate. The functionals' values are def2-TZVPD single points by PySCF 2.15.1, in SMD water unless another continuum is named, on B3LYP-D4's structures, which a learned potential proposed, and with B3LYP-D4's vibrations. Any CCSD(T) is Psi4 1.11's DLPNO, with MP2's correction to the basis limit and ωB97M-V's solvation. The separate reactants are the cluster alone, and the etchant with its waters, each at 1 mol/L but for water, which is pure. Every method's barrier is along the path whose top is the lowest found by ωB97M-V, though it may start from a minimum beside that path, and every method's highest free energy is on that same path, which needn't be the lowest by the other methods. These calculations missed their check against measurements. ωB97M-V's barriers are 13 kJ/mol (17%) off on average for molecules in water, and order 49 of 53 clearly different pairs rightly, but its differences are about as far off as the measured ones are large. Against films' etch rates it's 27 kJ/mol (30%) off for Si, Ge and their compounds, and 44 (54%) too low for metals' oxides. It orders only 24 of 35 clear pairs of films rightly, and wrongly makes nitride faster than silica in dilute HF, and Ge slower than Si in H₂O₂.", "In our oxidations by peroxides, ωB97M-V is on average 14 kJ/mol (about 12% of the barrier) above CCSD(T) at 100 highest saddles whose O–O is over 1.7 Å, by up to 49, but on average level with it at 292 shorter ones. So a barrier with a long O–O is probably too high, and its choice between two mechanisms with unlike O–O lengths is unreliable.", "The products' complex is the lowest oxidised form that was found, which may lie further steps beyond the last saddle.", "The etchant's parts start together, and the cost of bringing them together from a dilute bath is left out."], "members": [{"member": "SiH₂(OH)–SiH₃", "ωB97M-V": 93.2, "PBE0-D3(BJ)": 81.9, "r²SCAN-D4": 49.8, "LC-ωPBE-D3(BJ)": 112.5, "CCSD(T)": 89.7, "ωB97M-V in C-PCM": 91.2}, {"member": "SiH₂(OH)–GeH₃", "ωB97M-V": 85.7, "PBE0-D3(BJ)": 70.3, "r²SCAN-D4": 47.2, "LC-ωPBE-D3(BJ)": 104.4, "ωB97M-V in C-PCM": 85.5}, {"member": "GeH₂(OH)–SiH₃", "ωB97M-V": 87.2, "PBE0-D3(BJ)": 87.5, "r²SCAN-D4": 74.3, "LC-ωPBE-D3(BJ)": 123.2, "ωB97M-V in C-PCM": 81.4}, {"member": "GeH₂(OH)–GeH₃", "ωB97M-V": 109.3, "PBE0-D3(BJ)": 100.7, "r²SCAN-D4": 68.1, "LC-ωPBE-D3(BJ)": 138.6, "ωB97M-V in C-PCM": 104.4}], "agreement": {"margin": 4.0, "all methods": {"on_each_member's_sign": {"agree": 4, "disagree": 0}, "on_each_pair's_order": {"agree": 2, "disagree": 3, "too_close_to_tell": 1}}, "PBE0-D3(BJ) against ωB97M-V": {"on_each_member's_sign": {"agree": 4, "disagree": 0}, "on_each_pair's_order": {"agree": 4, "disagree": 1, "too_close_to_tell": 1}, "mean_difference": -8.75, "mean_absolute_difference_as_percent_of_the_mean_size": 9.5, "mean_absolute_difference_in_changes_between_members_as_percent_of_their_mean_size": 64.8}, "r²SCAN-D4 against ωB97M-V": {"on_each_member's_sign": {"agree": 4, "disagree": 0}, "on_each_pair's_order": {"agree": 2, "disagree": 2, "too_close_to_tell": 2}, "mean_difference": -34.0, "mean_absolute_difference_as_percent_of_the_mean_size": 36.2, "mean_absolute_difference_in_changes_between_members_as_percent_of_their_mean_size": 122.7}, "LC-ωPBE-D3(BJ) against ωB97M-V": {"on_each_member's_sign": {"agree": 4, "disagree": 0}, "on_each_pair's_order": {"agree": 4, "disagree": 1, "too_close_to_tell": 1}, "mean_difference": 25.8, "mean_absolute_difference_as_percent_of_the_mean_size": 27.5, "mean_absolute_difference_in_changes_between_members_as_percent_of_their_mean_size": 80.6}, "ωB97M-V in C-PCM against ωB97M-V": {"on_each_member's_sign": {"agree": 4, "disagree": 0}, "on_each_pair's_order": {"agree": 5, "disagree": 0, "too_close_to_tell": 1}, "mean_difference": -3.22, "mean_absolute_difference_as_percent_of_the_mean_size": 3.4, "mean_absolute_difference_in_changes_between_members_as_percent_of_their_mean_size": 25.7}}}]}